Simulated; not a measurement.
{"formula": "FrCuH4", "space_group": "C2/m", "property": "band gap", "method": {"name": "HSE06, without phonons or spin–orbit coupling, but for the values that name the coupling", "program": "dft", "known_error": "In our tests on 80 compounds of Cu or Ag, HSE06 missed the measured gap by 0.35 eV on average, and was usually too narrow."}, "notes": ["HSE06's band edges were sought on its k-mesh, at points where the ground state's bands lie at or near their edges, and where its own levels pointed to a narrower gap. So a place that symmetry doesn't fix is usually taken from those bands, and is only rough.", "The change that spin–orbit coupling makes to the gap is from HSE06 made self-consistent with it.", "Coordinates of k are in the reciprocal axes of the conventional cell.", "The remaining notes are on the crystal's structure and ground state.", "Nearly all the compounds of Fr from which the hull is built are copies of like elements' compounds, so a missing competing phase is likelier than usual."], "values": {"band_gap_eV": 2.72, "gap_type": "indirect", "valence_top_at": "zone-boundary point k = (1, 0, 0)", "conduction_bottom_at": "near k = (0.41, 0, 0.05)", "least_direct_gap_eV": 2.81, "least_direct_gap_at": "near k = (0.48, 0, 0.06)", "band_gap_with_spin_orbit_eV": 2.71, "least_direct_gap_with_spin_orbit_eV": 2.8}, "structure": {"cell": {"a": 10.442, "b": 6.847, "c": 6.577, "beta": 100.4}, "sites": [["Fr", "4i", 0.2299, 0, 0.2331], ["Cu", "4i", 0.4102, 0, 0.8698], ["H", "4g", 0, 0.3179, 0], ["H", "4i", 0.2832, 0, 0.7105], ["H", "8j", 0.0124, 0.2878, 0.4496]], "relaxed_in": "r²SCAN", "starting_structure": "a guess, made by putting other elements into another crystal's structure, with its cell estimated from like compounds, by learned potentials and a fit to DFT's volumes"}, "ground_state": {"method": "r²SCAN", "program": "dft", "energy_above_hull_meV_per_atom": 12, "band_gap_eV": 1.86, "band_gap_with_spin_orbit_eV": 1.86, "magnetic_order": "none"}, "run_times": {"this_property": ["HSE06 single point with band energies, 2 runs (12 atoms): 5 s (18 k-points, bands at 3 k-points) and 12 s (48 k-points, bands at 6 k-points) on 16 vCPUs (AMD EPYC).", "HSE06+SOC single point with band energies (12 atoms, 18 k-points, bands at 3 k-points): 5.0 min on 32 vCPUs (Intel Xeon).", "Together these used 2.8 vCPU-hours."]}}